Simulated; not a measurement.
{"material": "P4₂/mnm TiO₂(100) on F-43m ZnSe(100)", "family": "junctions of semiconductors and insulators", "design": {"substrate": "ZnSe", "film": "TiO2", "fit": 1}, "method": "One abrupt interface between two stoichiometric slabs in vacuum, at 0 K, with the film strained to the substrate. Indices are on the axes of each space group's standard setting. Each crystal was relaxed beforehand in r²SCAN+rVV10 in VASP. The learned potential PET-MAD ranked its faces and endings, and with D3 chose the arrangement, and but for magnetic metals and some other magnets set the film's thinning and inner displacements and each slab's far face, which DFT holds as they are. r²SCAN+rVV10 in our DFT code (PAW, 480 eV, dipole correction) relaxed up to 6 Å on each side of the interface, and the same atoms of each slab alone, for up to three pairs of endings. The values are those of the pair with the highest work of separation less the cost of its two cuts, which is the potential's less what the bare slabs gain in DFT. Band edges are those of the unstrained bulk crystals in HSE06, plus any spin–orbit shift from r²SCAN in VASP, lined up by the atoms' potentials in each slab's middle, and followed to the interface along any field there.", "check_against_measurements": {"summary": "The valence offsets were compared with published measurements on 103 pairs, whatever face was measured, and the conduction offsets on 40, many of them derived from measured gaps. They were 0.91 and 0.93 eV off (root mean square). Half of the valence offsets were within 0.38 eV, but 19 missed by over 1 eV, and the worst by 3.9 eV. Sorted afterwards, those with a face that is said to be made neutral by a partly filled plane, or with a warning of a field, did no better than predicting no change, and those with a gap of over 6 eV were about 1.2 eV off. The work and the dipole are unchecked. About a fifth of the library was added after this comparison: most of its magnets, ordered alloys and semimetals, every crystal of over 24 atoms, and those with Pr, Nd or a noble gas.", "properties": {"valence offset": {"bar": "missed, with a mean error in a change of 0.92 eV, against a bar of 0.35 and 1.76 for predicting no change", "least_change_taken_as_resolved": "0.95 eV"}, "conduction offset": {"bar": "missed, with a mean error in a change of 0.70 eV, against a bar of 0.35 and 1.42 for predicting no change", "least_change_taken_as_resolved": "0.95 eV"}}}, "known_limit": "Our DFT code often warns that a k-mesh, which is shifted off Γ, lacks the crystal's symmetry. For 107 bulk crystals with that warning, the HSE06 gaps were within 0.1 eV of VASP's. Its effect on the slabs is untested.", "warnings": ["Nothing tests how far the two crystals would react in time, or whether this interface could be grown. Other faces, endings or oxygen contents can give very different values."], "caution": "Some of these results are doubtful; see the notes after them.", "substrate": {"formula": "ZnSe", "space_group": "F-43m", "lattice_lengths_A": [5.645, 5.645, 5.645], "face": "(100)", "cells_in_the_ending": 2, "outer_planes_before_relaxing": "Zn, Se₂ at 1.4 Å, Zn₂ at 2.8 Å", "on_the_relaxed_bare_face": "each element's outermost atom lies at a depth of 0.0 Å for Zn and 0.1 Å for Se", "hse06_gap_eV": 2.34, "r2scan_rvv10_gap_without_spin_orbit_coupling_eV": 1.87, "spin_orbit_coupling_included": true, "bare_ionisation_energy_eV": 5.85, "bare_electron_affinity_eV": 3.51}, "film": {"formula": "TiO2", "space_group": "P4_2/mnm", "lattice_lengths_A": [4.587, 4.587, 2.957], "face": "(100)", "cells_in_the_ending": 1, "outer_planes_before_relaxing": "O, Ti at 0.9 Å, O at 1.8 Å, O at 2.3 Å", "on_the_relaxed_bare_face": "each element's outermost atom lies at a depth of 0.0 Å for O and 1.0 Å for Ti", "note": "The lattice lengths are the unstrained crystal's, and the bare levels the strained film's.", "hse06_gap_eV": 3.37, "r2scan_rvv10_gap_without_spin_orbit_coupling_eV": 2.21, "spin_orbit_coupling_included": false, "bare_ionisation_energy_eV": 8.47, "bare_electron_affinity_eV": 5.1}, "fit": "7 cells of TiO₂(100) on 6 of ZnSe(100), with [01-1] along [001], in 95.6 Å² and 252 atoms; the film is strained by +3.5% and −2.8% in the plane and −0.6% along its normal", "values": {"valence_offset_eV": -2.77, "conduction_offset_eV": -1.74, "work_of_separation_J_per_m2": 0.28, "shortest_distance_across_A": 2.09, "interface_dipole_eV": -0.15, "alignment": "staggered (type II), with the lower conduction edge in TiO₂ and the higher valence edge in ZnSe"}, "standard_errors": {"valence_offset_eV": 0.2, "conduction_offset_eV": 0.2, "interface_dipole_eV": 0.2}, "definitions": {"valence_offset_eV": "The film's valence edge less the substrate's.", "conduction_offset_eV": "The film's conduction edge less the substrate's.", "work_of_separation_J_per_m2": "The energy to part the interface into two relaxed slabs, with the film still strained.", "shortest_distance_across_A": "The shortest distance between an atom of the substrate and one of the film.", "interface_dipole_eV": "How far joining raises the film's levels against the substrate's, from where a common vacuum level puts them.", "standard_errors": "Rough allowances for tied endings, a field in a slab, charge in r²SCAN's bands or a semimetal's gap on the k-mesh. They aren't statistical, and leave out the method's own error."}, "search": ["the learned potential PET-MAD, with D3's dispersion, relaxed 32 placings of 2 pairs of endings, and has a work of separation of 0.45 J/m² for this one", "ZnSe(100) is made neutral by a partly filled outer plane, and ends, before relaxing and in 2 cells of its face, in Zn, Se₂ at 1.4 Å, Zn₂ at 2.8 Å", "TiO₂ ends, before relaxing and in one cell of its face, in O, Ti at 0.9 Å, O at 1.8 Å, O at 2.3 Å"], "other_endings": ["in the same DFT with ZnSe ending in Se, Zn₂ at 1.4 Å, Se₂ at 2.8 Å, which ranks 0.41 J/m² behind: valence offset −0.89 eV, conduction offset +0.14 eV, dipole +0.34 eV and work of separation 0.16 J/m², with a bare ionisation energy of 7.24 eV for ZnSe and O–Se nearest across (its joined cell's furthest atom, of Se, moved 1.35 Å; less sure, for a field in a slab, next to no gap in the joined cell and a rearranged joined cell)"], "bonding": "shortest distance across 2.09 Å (O–Zn, the film's atom first); contacts within 1.17 times their covalent radii and 0.7 Å of both atoms' shortest: O–Zn 2.1 per nm² at 2.09–2.10 Å", "structure": {"cell_A": [[3.991, 3.991, 0.0], [-11.974, 11.974, 0.0], [0.0, 0.0, 51.2]], "symbols": "Zn Se Se Zn Zn Se Se Zn Zn Se Se Zn Zn Se Se Zn Zn Se Se Zn Zn Se Se Zn Zn Se Se Zn Zn Se Se Zn Zn Se Se Zn Zn Se Se Zn Zn Se Se Zn Zn Se Se Zn Zn Se Se Zn Zn Se Se Zn Zn Se Se Zn Zn Se Se Zn Zn Se Se Zn Zn Se Se Zn Zn Se Se Zn Zn Se Se Zn Zn Se Se Zn O Ti O O Ti O O Ti O O Ti O O Ti O O Ti O O Ti O O Ti O O Ti O O Ti O O Ti O O Ti O O Ti O O Ti O O Ti O O Ti O O Ti O O Ti O O Ti O O Ti O O Ti O O Ti O O Ti O O Ti O O Ti O O Ti O O Ti O O Ti O O Ti O O Ti O O Ti O O Ti O O Ti O O Ti O O Ti O O Ti O O Ti O O Ti O O Ti O O Ti O O Ti O O Ti O O Ti O O Ti O O Ti O O Ti O O Ti O O Ti O O Ti O O Ti O O Ti O O Ti O O Ti O O Ti O O Ti O O Ti O", "substrate_atoms": 84, "positions_from_the_learned_potential_A": [[1.99, 2.0, 6.66], [-0.25, 2.0, 6.79], [0.24, 5.99, 6.78], [-0.0, 7.98, 8.25], [-0.0, 3.99, 8.25], [1.99, 3.98, 9.68], [-2.0, 4.0, 9.68], [2.0, 2.0, 11.09], [2.0, 5.99, 11.09], [-0.0, 2.0, 12.5], [-0.0, 5.99, 12.5], [-3.99, 3.99, 13.91], [0.0, 3.99, 13.91], [2.0, 3.99, 15.32], [-2.0, 3.99, 15.32], [-2.0, 5.99, 16.73], [-2.0, 2.0, 16.73], [0.0, 2.0, 18.15], [0.0, 5.99, 18.15], [-0.02, 7.99, 19.56], [0.03, 3.99, 19.53], [2.01, 3.96, 20.91], [-1.97, 4.01, 20.88], [-2.02, 6.03, 22.31], [-1.98, 2.01, 22.29], [-0.0, 1.79, 23.73], [0.02, 6.26, 23.69], [0.02, 4.03, 23.84], [-2.0, 5.99, 6.66], [-4.24, 5.99, 6.79], [-3.75, 9.98, 6.78], [-4.0, 11.97, 8.25], [-4.0, 7.98, 8.25], [-2.0, 7.97, 9.68], [-5.99, 7.99, 9.68], [-2.0, 5.99, 11.09], [-2.0, 9.98, 11.09], [-3.99, 5.99, 12.5], [-3.99, 9.98, 12.5], [-7.98, 7.98, 13.91], [-3.99, 7.98, 13.91], [-2.0, 7.98, 15.32], [-5.99, 7.98, 15.32], [-5.99, 9.98, 16.73], [-5.99, 5.99, 16.73], [-3.99, 5.99, 18.15], [-3.99, 9.98, 18.15], [-4.0, 11.97, 19.61], [-4.06, 7.99, 19.58], [-2.04, 8.02, 20.91], [-6.02, 8.0, 21.03], [-5.98, 9.96, 22.58], [-2.04, 9.96, 22.45], [-3.97, 5.66, 23.7], [-3.96, 10.02, 23.96], [-3.85, 7.78, 24.59], [-5.99, 9.99, 6.66], [-8.23, 9.98, 6.79], [-7.75, 13.97, 6.78], [3.99, 3.99, 8.25], [-7.99, 11.98, 8.25], [-5.99, 11.96, 9.68], [-9.98, 11.99, 9.68], [-5.99, 9.98, 11.09], [-5.99, 13.97, 11.09], [-7.98, 9.98, 12.5], [-7.98, 13.97, 12.5], [-11.97, 11.97, 13.91], [-7.98, 11.97, 13.91], [-5.99, 11.97, 15.32], [-9.98, 11.97, 15.32], [-9.98, 13.97, 16.73], [-5.99, 13.97, 16.73], [-7.98, 9.98, 18.15], [-7.98, 13.97, 18.15], [-11.92, 11.97, 19.58], [-7.92, 11.97, 19.6], [-5.97, 11.96, 21.06], [-9.92, 11.93, 20.96], [-9.92, 13.92, 22.37], [-9.93, 9.98, 22.51], [-7.98, 9.9, 24.02], [-7.99, 14.27, 23.8], [-8.01, 12.12, 24.7], [2.98, 3.3, 44.54], [-7.49, 15.45, 43.53], [-0.63, 0.94, 42.73], [-7.81, 14.23, 42.2], [-9.47, 13.51, 41.31], [0.91, 1.03, 40.39], [2.92, 3.03, 39.94], [-11.45, 11.54, 39.01], [-0.7, 0.72, 38.09], [-7.83, 14.12, 37.65], [-9.46, 13.54, 36.73], [0.89, 0.98, 35.8], [2.89, 2.98, 35.37], [-11.45, 11.54, 34.45], [-0.7, 0.72, 33.53], [-7.83, 14.12, 33.09], [-9.46, 13.54, 32.17], [0.91, 1.02, 31.21], [2.92, 3.01, 30.76], [-11.47, 11.54, 29.86], [-0.68, 0.83, 28.95], [-7.75, 14.36, 28.37], [-9.49, 13.48, 27.67], [1.02, 1.28, 26.65], [-10.13, 10.71, 44.54], [-8.64, 10.89, 43.53], [-9.75, 12.34, 42.73], [-8.95, 9.67, 42.2], [-6.62, 12.94, 41.31], [-8.21, 12.43, 40.39], [-10.2, 10.44, 39.94], [-8.6, 10.97, 39.01], [-9.82, 12.13, 38.09], [-8.97, 9.56, 37.65], [-6.61, 12.97, 36.73], [-8.23, 12.39, 35.8], [-10.23, 10.39, 35.37], [-8.6, 10.97, 34.45], [-9.82, 12.13, 33.53], [-8.97, 9.56, 33.09], [-6.61, 12.97, 32.17], [-8.21, 12.42, 31.23], [-10.21, 10.42, 30.75], [-8.61, 10.95, 29.88], [-9.79, 12.24, 28.98], [-8.88, 9.78, 28.4], [-6.6, 12.91, 27.7], [-8.13, 12.61, 26.64], [-7.28, 10.14, 44.54], [-5.78, 10.32, 43.53], [-6.9, 11.77, 42.73], [-6.1, 9.1, 42.2], [-7.76, 8.38, 41.31], [-5.36, 11.86, 40.39], [-7.35, 9.87, 39.94], [-5.75, 10.4, 39.01], [-6.97, 11.56, 38.09], [-6.12, 8.99, 37.65], [-7.75, 8.41, 36.73], [-5.38, 11.82, 35.8], [-7.37, 9.82, 35.37], [-5.75, 10.4, 34.45], [-6.97, 11.56, 33.53], [-6.12, 8.99, 33.09], [-7.75, 8.41, 32.17], [-5.35, 11.87, 31.22], [-7.35, 9.87, 30.77], [-5.75, 10.41, 29.89], [-6.95, 11.69, 29.0], [-6.05, 9.23, 28.43], [-7.78, 8.33, 27.57], [-5.33, 12.11, 26.63], [-1.58, 9.0, 44.54], [-4.07, 5.19, 43.53], [-5.19, 6.64, 42.73], [-0.4, 7.96, 42.2], [-2.06, 7.24, 41.31], [-3.65, 6.73, 40.39], [-1.65, 8.73, 39.94], [-4.04, 5.27, 39.01], [-5.26, 6.42, 38.09], [-0.42, 7.85, 37.65], [-2.04, 7.27, 36.73], [-3.67, 6.69, 35.8], [-1.67, 8.68, 35.37], [-4.04, 5.27, 34.45], [-5.26, 6.42, 33.53], [-0.42, 7.85, 33.09], [-2.04, 7.27, 32.17], [-3.64, 6.74, 31.21], [-1.63, 8.75, 30.78], [-4.06, 5.28, 29.89], [-5.23, 6.55, 28.95], [-0.36, 8.08, 28.4], [-2.03, 7.25, 27.67], [-3.52, 7.33, 26.52], [-4.43, 9.57, 44.54], [-2.93, 9.75, 43.53], [-4.05, 11.2, 42.73], [-3.25, 8.53, 42.2], [-4.91, 7.81, 41.31], [-6.5, 7.3, 40.39], [-4.5, 9.3, 39.94], [-2.9, 9.83, 39.01], [-4.12, 10.99, 38.09], [-3.27, 8.42, 37.65], [-4.9, 7.84, 36.73], [-6.52, 7.26, 35.8], [-4.52, 9.25, 35.37], [-2.9, 9.83, 34.45], [-4.12, 10.99, 33.53], [-3.27, 8.42, 33.09], [-4.9, 7.84, 32.17], [-6.49, 7.32, 31.22], [-4.5, 9.32, 30.79], [-2.91, 9.85, 29.88], [-4.09, 11.12, 28.93], [-3.19, 8.64, 28.52], [-4.93, 7.86, 27.7], [-6.37, 7.61, 26.61], [-2.72, 4.44, 44.54], [-1.22, 4.62, 43.53], [-2.34, 6.07, 42.73], [-1.54, 3.39, 42.2], [0.79, 6.67, 41.31], [-0.8, 6.16, 40.39], [-2.79, 4.17, 39.94], [-1.19, 4.7, 39.01], [-2.41, 5.85, 38.09], [-1.56, 3.29, 37.65], [0.81, 6.7, 36.73], [-0.82, 6.12, 35.8], [-2.81, 4.12, 35.37], [-1.19, 4.7, 34.45], [-2.41, 5.85, 33.53], [-1.56, 3.29, 33.09], [0.81, 6.7, 32.17], [-0.8, 6.17, 31.21], [-2.79, 4.17, 30.75], [-1.21, 4.69, 29.85], [-2.41, 5.97, 28.92], [-1.48, 3.51, 28.41], [0.78, 6.62, 27.63], [-0.75, 6.4, 26.67], [0.13, 3.87, 44.54], [1.63, 4.05, 43.53], [0.51, 5.5, 42.73], [1.31, 2.82, 42.2], [-0.35, 2.1, 41.31], [2.05, 5.59, 40.39], [0.06, 3.6, 39.94], [1.66, 4.13, 39.01], [0.44, 5.28, 38.09], [1.29, 2.72, 37.65], [-0.33, 2.13, 36.73], [2.03, 5.54, 35.8], [0.04, 3.55, 35.37], [1.66, 4.13, 34.45], [0.44, 5.28, 33.53], [1.29, 2.72, 33.09], [-0.33, 2.13, 32.17], [2.06, 5.59, 31.22], [0.05, 3.6, 30.76], [1.64, 4.12, 29.88], [0.47, 5.4, 28.96], [1.37, 2.93, 28.42], [-0.36, 2.05, 27.63], [-1.86, 1.88, 26.62]], "relaxed_positions_A": [[1.99, 2.0, 6.66], [-0.25, 2.0, 6.79], [0.24, 5.99, 6.78], [-0.0, 7.98, 8.25], [-0.0, 3.99, 8.25], [1.99, 3.98, 9.68], [-2.0, 4.0, 9.68], [2.0, 2.0, 11.09], [2.0, 5.99, 11.09], [0.0, 2.0, 12.5], [0.0, 5.99, 12.5], [-3.99, 3.99, 13.91], [0.0, 3.99, 13.91], [2.0, 3.99, 15.32], [-2.0, 3.99, 15.32], [-2.0, 5.99, 16.73], [-2.0, 2.0, 16.73], [0.0, 2.0, 18.15], [0.0, 5.99, 18.15], [-0.04, 7.99, 19.56], [0.02, 3.99, 19.52], [2.01, 3.96, 20.91], [-1.98, 4.01, 20.88], [-2.03, 6.01, 22.31], [-1.98, 2.0, 22.27], [-0.01, 1.77, 23.73], [0.02, 6.24, 23.68], [0.02, 4.01, 23.8], [-2.0, 5.99, 6.66], [-4.24, 5.99, 6.79], [-3.75, 9.98, 6.78], [-4.0, 11.97, 8.25], [-4.0, 7.98, 8.25], [-2.0, 7.97, 9.68], [-5.99, 7.99, 9.68], [-2.0, 5.99, 11.09], [-2.0, 9.98, 11.09], [-3.99, 5.99, 12.5], [-3.99, 9.98, 12.5], [-7.98, 7.98, 13.91], [-3.99, 7.98, 13.91], [-2.0, 7.98, 15.32], [-5.99, 7.98, 15.32], [-5.99, 9.98, 16.73], [-5.99, 5.99, 16.73], [-3.99, 5.99, 18.15], [-3.99, 9.98, 18.15], [-4.0, 11.97, 19.61], [-4.07, 7.98, 19.57], [-2.05, 8.01, 20.92], [-6.02, 7.99, 21.04], [-5.98, 9.96, 22.56], [-2.04, 9.95, 22.45], [-3.98, 5.63, 23.75], [-3.97, 10.04, 23.99], [-3.89, 7.79, 24.49], [-5.99, 9.99, 6.66], [-8.23, 9.98, 6.79], [-7.75, 13.97, 6.78], [3.99, 3.99, 8.25], [-7.99, 11.98, 8.25], [-5.99, 11.96, 9.68], [-9.98, 11.99, 9.68], [-5.99, 9.98, 11.09], [-5.99, 13.97, 11.09], [-7.98, 9.98, 12.5], [-7.98, 13.97, 12.5], [-11.97, 11.97, 13.91], [-7.98, 11.97, 13.91], [-5.99, 11.97, 15.32], [-9.98, 11.97, 15.32], [-9.98, 13.97, 16.73], [-5.99, 13.97, 16.73], [-7.98, 9.98, 18.15], [-7.98, 13.97, 18.15], [-11.91, 11.97, 19.57], [-7.92, 11.97, 19.58], [-5.97, 11.96, 21.06], [-9.92, 11.93, 20.97], [-9.93, 13.93, 22.36], [-9.93, 9.98, 22.5], [-7.98, 9.87, 24.04], [-7.99, 14.27, 23.82], [-8.02, 12.1, 24.61], [2.99, 3.33, 44.52], [-7.49, 15.48, 43.51], [-0.62, 0.96, 42.72], [-7.8, 14.26, 42.19], [-9.47, 13.54, 41.3], [0.92, 1.06, 40.37], [2.92, 3.05, 39.92], [-11.45, 11.57, 38.99], [-0.69, 0.75, 38.07], [-7.82, 14.15, 37.63], [-9.45, 13.57, 36.71], [0.9, 1.01, 35.79], [2.9, 3.0, 35.35], [-11.45, 11.57, 34.43], [-0.69, 0.75, 33.51], [-7.82, 14.15, 33.07], [-9.45, 13.57, 32.15], [0.92, 1.04, 31.22], [2.91, 3.03, 30.76], [-11.47, 11.55, 29.84], [-0.68, 0.85, 28.96], [-7.76, 14.36, 28.4], [-9.49, 13.48, 27.65], [1.01, 1.27, 26.66], [-10.12, 10.74, 44.52], [-8.63, 10.92, 43.51], [-9.74, 12.37, 42.72], [-8.94, 9.69, 42.19], [-6.62, 12.97, 41.3], [-8.2, 12.46, 40.37], [-10.19, 10.47, 39.92], [-8.59, 11.0, 38.99], [-9.82, 12.15, 38.07], [-8.96, 9.59, 37.63], [-6.6, 13.0, 36.71], [-8.23, 12.42, 35.79], [-10.22, 10.42, 35.35], [-8.59, 11.0, 34.43], [-9.82, 12.15, 33.51], [-8.96, 9.59, 33.07], [-6.6, 13.0, 32.15], [-8.21, 12.43, 31.23], [-10.21, 10.44, 30.75], [-8.61, 10.96, 29.86], [-9.79, 12.26, 28.98], [-8.89, 9.79, 28.4], [-6.61, 12.91, 27.67], [-8.14, 12.62, 26.63], [-7.27, 10.17, 44.52], [-5.78, 10.35, 43.51], [-6.89, 11.8, 42.72], [-6.09, 9.12, 42.19], [-7.76, 8.4, 41.3], [-5.35, 11.89, 40.37], [-7.34, 9.9, 39.92], [-5.74, 10.43, 38.99], [-6.97, 11.58, 38.07], [-6.11, 9.02, 37.63], [-7.74, 8.44, 36.71], [-5.37, 11.85, 35.79], [-7.37, 9.85, 35.35], [-5.74, 10.43, 34.43], [-6.97, 11.58, 33.51], [-6.11, 9.02, 33.07], [-7.74, 8.44, 32.15], [-5.35, 11.88, 31.22], [-7.35, 9.87, 30.76], [-5.75, 10.42, 29.87], [-6.95, 11.7, 28.99], [-6.05, 9.24, 28.42], [-7.78, 8.35, 27.56], [-5.33, 12.09, 26.64], [-1.57, 9.03, 44.52], [-4.07, 5.22, 43.51], [-5.18, 6.67, 42.72], [-0.39, 7.98, 42.19], [-2.06, 7.26, 41.3], [-3.64, 6.76, 40.37], [-1.64, 8.76, 39.92], [-4.03, 5.3, 38.99], [-5.26, 6.45, 38.07], [-0.41, 7.88, 37.63], [-2.04, 7.29, 36.71], [-3.66, 6.71, 35.79], [-1.67, 8.71, 35.35], [-4.03, 5.3, 34.43], [-5.26, 6.45, 33.51], [-0.41, 7.88, 33.07], [-2.04, 7.29, 32.15], [-3.64, 6.75, 31.21], [-1.63, 8.76, 30.78], [-4.05, 5.29, 29.86], [-5.23, 6.57, 28.94], [-0.36, 8.09, 28.4], [-2.03, 7.26, 27.65], [-3.52, 7.33, 26.51], [-4.42, 9.6, 44.52], [-2.93, 9.78, 43.51], [-4.04, 11.23, 42.72], [-3.24, 8.55, 42.19], [-4.91, 7.83, 41.3], [-6.49, 7.33, 40.37], [-4.49, 9.33, 39.92], [-2.89, 9.86, 38.99], [-4.12, 11.01, 38.07], [-3.26, 8.45, 37.63], [-4.89, 7.86, 36.71], [-6.51, 7.28, 35.79], [-4.52, 9.28, 35.35], [-2.89, 9.86, 34.43], [-4.12, 11.01, 33.51], [-3.26, 8.45, 33.07], [-4.89, 7.86, 32.15], [-6.49, 7.33, 31.23], [-4.5, 9.33, 30.79], [-2.91, 9.86, 29.86], [-4.09, 11.14, 28.94], [-3.2, 8.64, 28.53], [-4.93, 7.86, 27.67], [-6.38, 7.61, 26.61], [-2.71, 4.47, 44.52], [-1.22, 4.65, 43.51], [-2.33, 6.1, 42.72], [-1.53, 3.42, 42.19], [0.8, 6.69, 41.3], [-0.79, 6.19, 40.37], [-2.78, 4.2, 39.92], [-1.18, 4.73, 38.99], [-2.4, 5.88, 38.07], [-1.55, 3.32, 37.63], [0.81, 6.72, 36.71], [-0.81, 6.14, 35.79], [-2.81, 4.14, 35.35], [-1.18, 4.73, 34.43], [-2.4, 5.88, 33.51], [-1.55, 3.32, 33.07], [0.81, 6.72, 32.15], [-0.79, 6.18, 31.22], [-2.79, 4.18, 30.75], [-1.21, 4.7, 29.83], [-2.41, 5.99, 28.92], [-1.48, 3.51, 28.41], [0.78, 6.64, 27.62], [-0.75, 6.4, 26.67], [0.14, 3.9, 44.52], [1.64, 4.08, 43.51], [0.52, 5.53, 42.72], [1.32, 2.85, 42.19], [-0.34, 2.13, 41.3], [2.06, 5.62, 40.37], [0.07, 3.62, 39.92], [1.67, 4.16, 38.99], [0.45, 5.31, 38.07], [1.3, 2.75, 37.63], [-0.33, 2.16, 36.71], [2.04, 5.57, 35.79], [0.04, 3.57, 35.35], [1.67, 4.16, 34.43], [0.45, 5.31, 33.51], [1.3, 2.75, 33.07], [-0.33, 2.16, 32.15], [2.06, 5.6, 31.23], [0.05, 3.61, 30.76], [1.64, 4.13, 29.85], [0.47, 5.42, 28.96], [1.37, 2.94, 28.42], [-0.36, 2.07, 27.61], [-1.87, 1.87, 26.63]], "largest_force_eV_per_A": 0.03}, "notes_on_the_results": {"warnings": ["ZnSe's bare levels, and so the dipole, are those of its partly filled plane, and may be far from a real surface's. So may the line-up, where the crystals hardly bond.", "In r²SCAN's narrower gaps the two crystals' bands overlap, so charge that passes between them may make the offsets too small.", "The joined cell has rearranged, moving an atom of Zn in ZnSe by 1.4 Å, and another search could end elsewhere.", "Alone, the slab of ZnSe has rearranged, moving an atom of Zn by 1.2 Å. Its bare levels are that slab's, and the work is measured against it."]}, "run_times": ["structure search with the learned potential PET-MAD and D3 (252 atoms): 549 s on 16 vCPUs (AMD EPYC).", "r²SCAN+rVV10 potentials and edges of a bulk crystal in our DFT code, 2 runs (2 to 6 atoms): 4 to 5 s each on 16 vCPUs (AMD EPYC, Intel Xeon).", "HSE06 band edges of a bulk crystal in our DFT code, 2 runs (2 to 6 atoms): 6 s each on 16 vCPUs (AMD EPYC).", "r²SCAN+rVV10 relaxation of a slab in our DFT code, 5 runs (84 to 252 atoms): 65 to 3,874 s each on 16 vCPUs (AMD EPYC, Intel Xeon).", "r²SCAN+rVV10 single point of a slab in our DFT code, 5 runs (84 to 252 atoms): 68 to 705 s each on 16 vCPUs (AMD EPYC)."]}